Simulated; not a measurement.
{"subject": "The ideal tensile strength of the (11-22)[1-100] symmetric tilt boundary of Ru (hcp)", "series": ["Tensile strength of grain boundaries in Ru (hcp): symmetric tilt about [1-100]", "Tensile strength of grain boundaries in Ru (hcp): twins by 180° about the boundary's normal", "Tensile strength of the (11-22)[1-100] symmetric tilt boundary in hcp crystals"], "method": "Plane-wave PAW DFT in VASP 6.6.1 (our patched build, which its runs name), at 0 K, without vibrations or spin–orbit coupling. A periodic bicrystal is stretched along its boundaries' normal, with its width held at the bulk's and no shear strain, and its atoms are relaxed at each step. The strength is the highest normal stress on that path. r²SCAN, PBEsol and RPBE each have a path of their own, on their own lattice and with their own random shaking. The cell is too small for a crack or a dislocation to start locally, so this is an ideal strength, far above a real one. The cell has 44 sites, is 4.7 Å across at its narrowest, and has two equivalent boundaries about 13 Å apart. Their starting form was proposed by a search on potentials, relaxed by DFT in our DFT code, and scaled to VASP's lattice. Strains count from that clean cell's height. The steps are of 3% strain, until the stress has fallen by a fifth, or for three steps after its highest. A bicrystal goes on past such a fall while it has slid more than it has opened, and for up to six steps after its highest while its stress is rising again. Two more, of 1.5% and 0.75%, then start from the highest point so far, and from any earlier peak that it fell a fifth from. Each step's start is shaken by 0.02 Å, and relaxed without symmetry, by an optimiser of ours, to 0.008 eV/Å, or until its stress is 30% under the highest. So a stress that is marked as not fully relaxed shows only where we stopped, and might have fallen to nothing. No test for saddles follows, and the highest point usually lies slightly past an instability. The perfect crystal is stretched along the same direction, but unshaken and in its smallest cell, so no slip or longer wave can lower its strength. The datasets are Ru_pv, the cutoff is 450 eV, and the Gaussian smearing is 0.15 eV. The bicrystal's mesh is 6×6×1. Stresses are corrected for the basis's own (Pulay) stress, which was found from the bulk's energies, and is +0.2 GPa in r²SCAN. The k-points that are listed for the lattice's runs are counted before the crystal's symmetry reduced them. The paths have no spin. r²SCAN's highest point is also solved from a start with parallel moments on its transition metals, though a rough first run in PBEsol can remove weak ones.", "known_errors": "In our tests, other shaking and a finer k-mesh changed 15 strengths of six boundaries by a median 2%, but one by over 10% (Cu with Bi), and moved Cu's stresses before the peak by up to 9% of its strength, and Al's by about 5%. Merely rerunning an Ir boundary that rearranges changed its strength by up to 12%. Doubling the cell's narrow side lowered the strength of Mo's Σ5 (310) by 11%, and made the Σ3 (111) of Mo and W give way sooner too, but didn't change that of NiAl's Σ5 (310). A second code, our DFT code, with the unstretched cell's height and shear relaxed, gave seven r²SCAN strengths from 5% lower to 0.5% higher. ", "lab_check": "Ideal strengths of grain boundaries have no lab check, as real ones fail from flaws at far lower stresses.", "doubts": ["Some of these results are doubtful; see the notes after them."], "the_perfect_crystal": {"strain_percent_and_stress_GPa": {"r²SCAN": [[0.0, 0.1], [3.0, 16.2], [6.0, 28.3], [9.0, 37.1], [12.0, 43.0], [15.0, 46.6], [18.0, 48.2], [19.5, 48.4], [20.25, 48.3], [21.0, 48.1], [24.0, 46.9], [27.0, 45.2]], "PBEsol": [[0.0, 0.1], [3.0, 16.8], [6.0, 29.4], [9.0, 38.6], [12.0, 44.8], [15.0, 48.8], [18.0, 50.7], [21.0, 50.8], [21.75, 50.6], [22.5, 50.4], [24.0, 49.7], [27.0, 47.9], [30.0, 45.9]], "RPBE": [[0.0, 0.0], [3.0, 14.3], [6.0, 25.0], [9.0, 32.7], [12.0, 37.8], [15.0, 40.9], [18.0, 42.4], [19.5, 42.5], [20.25, 42.4], [21.0, 42.2], [24.0, 41.1], [27.0, 39.6]]}, "strength_GPa": {"r²SCAN": 48.4, "PBEsol": 50.8, "RPBE": 42.5}, "r²SCAN_at_the_highest_stress": {"mean_sideways_stress_GPa": 24.6, "shear_stress_on_the_plane_GPa": 0.7}}, "the_boundary": {"strain_percent_and_stress_GPa": {"r²SCAN": [[0.0, 0.0], [3.0, 15.6], [6.0, 27.3], [9.0, 35.7], [12.0, 37.5], [15.0, 36.9], [18.0, 37.6], [18.75, 37.6], [19.5, 37.4], [21.0, 25.0, "not fully relaxed"]], "PBEsol": [[0.0, 0.0], [3.0, 16.2], [6.0, 28.4], [9.0, 37.2], [12.0, 40.4], [12.75, 40.5], [13.5, 40.3], [15.0, 40.3], [18.0, 40.3], [21.0, 28.3, "not fully relaxed"]], "RPBE": [[0.0, -0.1], [3.0, 13.7], [6.0, 24.0], [9.0, 31.4], [12.0, 33.1], [15.0, 32.7], [18.0, 33.4], [18.75, 33.5], [19.5, 22.2, "not fully relaxed"], [21.0, 21.6, "not fully relaxed"], [24.0, 21.2, "not fully relaxed"]]}, "last_stress_before_it_first_gave_way_GPa": {"r²SCAN": 37.5, "RPBE": 33.1}, "strength_GPa": {"r²SCAN": 37.6, "PBEsol": 40.5, "RPBE": 33.5}, "r²SCAN_at_the_highest_stress": {"mean_sideways_stress_GPa": 24.9, "shear_stress_on_the_plane_GPa": 0.0}, "r²SCAN_structures": {"most_stretched_bond": {"atoms": "Ru–Ru", "length_A": {"at_0_percent": 2.7, "at_the_highest_stress": 3.77}, "its_nearer_atom_from_a_boundary_A": 0.0}, "roomiest_hole": {"at_0_percent": {"radius_to_the_nearest_nucleus_A": 2.0, "that_atom's_first_distance_from_a_boundary_A": 0}, "at_the_highest_stress": {"radius_to_the_nearest_nucleus_A": 2.0, "that_atom's_first_distance_from_a_boundary_A": 0}, "at_21_percent_not_fully_relaxed": {"radius_to_the_nearest_nucleus_A": 2.5, "that_atom's_first_distance_from_a_boundary_A": 0}}, "largest_sideways_slip_between_neighbours_A": {"at_the_highest_stress": 0.4, "at_21_percent_not_fully_relaxed": 1.9}}}, "result": {"strength_GPa": {"r²SCAN": 37.6, "PBEsol": 40.5, "RPBE": 33.5}, "change_from_the_perfect_crystal_percent": {"r²SCAN": -22.2, "PBEsol": -20.4, "RPBE": -21.1}, "agreement": "The methods span 17% of the highest strength. In r²SCAN, PBEsol and RPBE it's weaker than the perfect crystal. In r²SCAN and RPBE a boundary rearranged before its highest stress, so that comparison is less sure."}, "structure": {"about": "The bicrystal at its highest stress, relaxed in r²SCAN, in Cartesian Å. Its boundaries began near 0.5 and 0.0 of its height.", "cell": [[4.691, 0.0, 0.0], [0.0, 5.055, 0.0], [0.0, 0.0, 30.185]], "atoms": ["Ru 0.72 2.82 -0.36", "Ru 1.65 5.35 0.37", "Ru 3.15 3.49 1.66", "Ru 4.02 1.09 1.24", "Ru 1.64 1.61 3.08", "Ru 0.75 4.30 2.69", "Ru 4.00 2.34 4.06", "Ru 3.13 4.73 4.43", "Ru 1.63 2.81 5.75", "Ru 0.78 0.42 5.37", "Ru 3.99 3.55 6.71", "Ru 3.13 0.89 7.06", "Ru 0.79 1.64 8.04", "Ru 1.64 4.04 8.39", "Ru 3.12 2.12 9.73", "Ru 3.98 4.78 9.36", "Ru 0.78 2.86 10.68", "Ru 1.65 0.19 11.05", "Ru 3.98 0.92 12.02", "Ru 3.09 3.29 12.41", "Ru 1.67 1.44 13.85", "Ru 0.79 4.09 13.44", "Ru 3.99 2.24 14.73", "Ru 3.07 -0.29 15.45", "Ru 1.57 1.57 16.74", "Ru 0.69 3.97 16.33", "Ru 3.07 3.45 18.17", "Ru 3.97 0.76 17.77", "Ru 0.72 2.72 19.14", "Ru 1.59 0.33 19.51", "Ru 3.08 2.25 20.83", "Ru 3.94 4.65 20.45", "Ru 0.73 1.51 21.79", "Ru 1.59 4.17 22.14", "Ru 3.93 3.42 23.13", "Ru 3.08 1.03 23.48", "Ru 1.59 2.95 24.82", "Ru 0.74 0.29 24.44", "Ru 3.93 2.20 25.76", "Ru 3.06 4.88 26.13", "Ru 0.73 4.15 27.11", "Ru 1.62 1.78 27.50", "Ru 3.04 3.62 28.94", "Ru 3.92 0.97 28.53"]}, "notes_on_the_results": {"doubts": ["In r²SCAN and RPBE, the boundary gave way in part before its highest stress, so that is a rearranged structure's, and may depend much on the steps and the shaking."]}, "run_times": ["r²SCAN stresses of the perfect crystal, for its lattice, in VASP (2 atoms): 288 s on 16 vCPUs (Intel Xeon).", "PBEsol stresses of the perfect crystal, for its lattice, in VASP (2 atoms): 102 s on 16 vCPUs (Intel Xeon).", "RPBE stresses of the perfect crystal, for its lattice, in VASP (2 atoms): 102 s on 16 vCPUs (Intel Xeon).", "r²SCAN relaxation in VASP, 10 runs (44 atoms): 951 to 10,124 s each on 32 vCPUs (AMD EPYC, Intel Xeon).", "r²SCAN single point from other starting moments in VASP (44 atoms): 1,896 s on 32 vCPUs (Intel Xeon).", "PBEsol relaxation in VASP, 10 runs (44 atoms): 555 to 4,457 s each on 32 vCPUs (AMD EPYC, Intel Xeon).", "RPBE relaxation in VASP, 11 runs (44 atoms): 564 to 4,597 s each on 32 vCPUs (AMD EPYC, Intel Xeon).", "r²SCAN relaxation in VASP, 12 runs (2 atoms): 148 to 380 s each on 16 vCPUs (AMD EPYC, Intel Xeon).", "r²SCAN single point from other starting moments in VASP (2 atoms): 424 s on 16 vCPUs (AMD EPYC).", "PBEsol relaxation in VASP, 13 runs (2 atoms): 35 to 90 s each on 16 vCPUs (AMD EPYC, Intel Xeon).", "RPBE relaxation in VASP, 12 runs (2 atoms): 51 to 173 s each on 16 vCPUs (AMD EPYC, Intel Xeon)."]}